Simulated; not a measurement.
{"material": "Cmcm NbB(111) on I-43d Th₃P₄(110)", "family": "metals on semiconductors and insulators", "design": {"substrate": "Th3P4", "film": "NbB", "fit": 1}, "method": "One abrupt interface between two stoichiometric slabs in vacuum, at 0 K, with the film strained to the substrate. Indices are on the axes of each space group's standard setting. Each crystal was relaxed beforehand in r²SCAN+rVV10 in VASP. The learned potential PET-MAD ranked its faces and endings, and with D3 chose the arrangement, and but for magnetic metals and some other magnets set the film's thinning and inner displacements and each slab's far face, which DFT holds as they are. r²SCAN+rVV10 in our DFT code (PAW, 480 eV, dipole correction) relaxed up to 6 Å on each side of the interface, and the same atoms of each slab alone, for up to three pairs of endings. The values are those of the pair with the highest work of separation less the cost of its two cuts, which is the potential's less what the bare slabs gain in DFT. Band edges are those of the unstrained bulk crystals in HSE06, plus any spin–orbit shift from r²SCAN in VASP, lined up by the atoms' potentials in each slab's middle, and followed to the interface along any field there.", "check_against_measurements": {"summary": "The barriers were compared with published measurements on 249 pairs, whatever face was measured and with a pair's two barriers related by its measured gap, and were 0.45 eV off for electrons and 0.53 for holes (root mean square), with the largest misses on wide gaps. Their differences between two substrates under one metal beat predicting none, though for electrons only narrowly without the gaps of over 5 eV, but those between two metals on one substrate didn't: they were 0.44 eV off against 0.38, though 70% of those measured at 0.2 eV or more had the right sign. The works were compared with those of 62 pairs, mostly from liquid drops on ceramics or glass and then raised by 28% (the median by which the solid metals' calculated surface energies exceed their liquids' measured surface tensions), and were 0.76 J/m² too high on average, most of all on nitrides, SiC and diamond, and their differences were worse than predicting none (1.04 against 0.54 J/m²). The dipole is unchecked. Where two metals' barriers were calculated to differ by 0.65 eV or more, the measured difference was typically a third of that, so a ranking of metals is the calculation's, and may not hold in real contacts. The 25 electron barriers that were calculated at 0.6 eV or less, with 1.5 eV or more for holes, were 0.5 eV too low on average. About a fifth of the library was added after this comparison: most of its magnets, ordered alloys and semimetals, every crystal of over 24 atoms, and those with Pr, Nd or a noble gas. Eleven electron barriers with those metals, seven of them Cr's, were then 0.77 eV off, or 0.43 without Cr on BN, which was 2.2 eV too low. Three more were stopped unfinished.", "properties": {"electron barrier": {"bar": "missed, with an error in a change of substrate of 0.63 eV, against a bar of 0.40 and 1.31 for predicting no change", "least_change_taken_as_resolved": "0.65 eV"}, "hole barrier": {"bar": "missed, with an error in a change of substrate of 0.80 eV, against a bar of 0.40 and 1.71 for predicting no change", "least_change_taken_as_resolved": "0.8 eV"}}, "failed": {"a barrier's change between two metals on one substrate": "an error of 0.44 eV, against a bar of 0.40 and 0.38 for predicting no change", "work of separation": "an error in a change of 1.04 J/m², against a bar of 0.45 and 0.54 for predicting no change"}}, "known_limit": "Against measurements of liquid metals on crystals with a gap, this method's works of separation did worse than predicting no change. They are those of ideal, clean faces, and can be many times the measured ones, above all on diamond, SiC and nitrides.", "warnings": ["Nothing tests how far the two crystals would react in time, or whether this interface could be grown. Other faces, endings or oxygen contents can give very different values."], "caution": "Some of these results are doubtful; see the notes after them.", "substrate": {"formula": "Th3P4", "space_group": "I-43d", "lattice_lengths_A": [8.649, 8.649, 8.649], "face": "(110)", "cells_in_the_ending": 1, "outer_planes_before_relaxing": "P, ThP at 0.9 Å, Th at 1.5 Å, ThP at 2.2 Å (the cut goes through a plane of P₂, and leaves it partly filled, with P)", "on_the_relaxed_bare_face": "each element's outermost atom lies at a depth of 0.0 Å for P and 0.8 Å for Th", "hse06_gap_eV": 0.55, "r2scan_rvv10_gap_without_spin_orbit_coupling_eV": 0.49, "spin_orbit_coupling_included": true, "bare_ionisation_energy_eV": 4.96, "bare_electron_affinity_eV": 4.41}, "film": {"formula": "NbB", "space_group": "Cmcm", "lattice_lengths_A": [3.292, 8.725, 3.164], "face": "(111)", "cells_in_the_ending": 1, "outer_planes_before_relaxing": "NbB, NbB at 0.7 Å, NbB at 2.3 Å, NbB at 3.0 Å", "on_the_relaxed_bare_face": "each element's outermost atom lies at a depth of 0.0 Å for B and 0.1 Å for Nb", "note": "The lattice lengths are the unstrained crystal's, and the bare levels the strained film's.", "bare_work_function_eV": 4.24}, "fit": "5 cells of NbB(111) on 2 of Th₃P₄(110), with [3-1-2] along [1-1-1], in 105.8 Å² and 232 atoms; the film is strained by +4.9% and −2.1% in the plane and −0.7% along its normal", "values": {"electron_barrier_eV": -0.22, "hole_barrier_eV": 0.77, "work_of_separation_J_per_m2": 2.51, "shortest_distance_across_A": 1.97, "interface_dipole_eV": 0.05}, "standard_errors": {"electron_barrier_eV": 0.22, "hole_barrier_eV": 0.22, "interface_dipole_eV": 0.22}, "definitions": {"electron_barrier_eV": "The substrate's conduction edge less the Fermi level.", "hole_barrier_eV": "The Fermi level less the substrate's valence edge.", "work_of_separation_J_per_m2": "The energy to part the interface into two relaxed slabs, with the film still strained.", "shortest_distance_across_A": "The shortest distance between an atom of the substrate and one of the film.", "interface_dipole_eV": "How far joining raises the film's levels against the substrate's, from where a common vacuum level puts them.", "standard_errors": "Rough allowances for tied endings, a field in a slab, charge in r²SCAN's bands or a semimetal's gap on the k-mesh. They aren't statistical, and leave out the method's own error."}, "search": ["the learned potential PET-MAD, with D3's dispersion, relaxed 32 placings, and has a work of separation of 2.90 J/m² for this one", "Th₃P₄ ends, before relaxing and in one cell of its face, in P, ThP at 0.9 Å, Th at 1.5 Å, ThP at 2.2 Å (the cut goes through a plane of P₂, and leaves it partly filled, with P)", "NbB ends, before relaxing and in one cell of its face, in NbB, NbB at 0.7 Å, NbB at 2.3 Å, NbB at 3.0 Å"], "other_endings": [], "bonding": "shortest distance across 1.97 Å (B–P, the film's atom first); contacts within 1.17 times their covalent radii and 0.7 Å of both atoms' shortest: B–P 2.8 per nm² at 1.97–2.17 Å, Nb–P 9.5 per nm² at 2.40–3.04 Å, B–Th 4.7 per nm² at 2.50–3.17 Å, Nb–Th 3.8 per nm² at 3.11–3.32 Å", "structure": {"cell_A": [[7.491, 0.0, 0.0], [2.497, 14.125, 0.0], [0.0, 0.0, 50.4]], "symbols": "P Th P Th P Th P P Th P Th P Th P P Th P Th P Th P P Th P Th P Th P P Th P Th P Th P P Th P Th P Th P P Th P Th P Th P P Th P Th P Th P P Th P Th P Th P P Th P Th P Th P P Th P Th P Th P P Th P Th P Th P P Th P Th P Th P P Th P Th P Th P P Th P Th P Th P P Th P Th P Th P B Nb Nb B B Nb Nb B B Nb Nb B B Nb Nb B B Nb Nb B B Nb Nb B B Nb Nb B B Nb Nb B B Nb Nb B B Nb Nb B B Nb Nb B B Nb Nb B B Nb Nb B B Nb Nb B B Nb Nb B B Nb Nb B B Nb Nb B B Nb Nb B B Nb Nb B B Nb Nb B B Nb Nb B B Nb Nb B B Nb Nb B B Nb Nb B B Nb Nb B B Nb Nb B B Nb Nb B B Nb Nb B B Nb Nb B B Nb Nb B", "substrate_atoms": 112, "positions_from_the_learned_potential_A": [[0.76, 3.3, 6.74], [7.09, 5.73, 7.59], [4.13, 0.65, 7.61], [6.73, 1.59, 8.3], [4.27, 5.62, 8.54], [2.9, 3.06, 8.73], [7.87, 4.24, 9.79], [1.59, 0.66, 9.73], [1.91, 6.64, 10.48], [5.28, 2.33, 10.63], [5.57, 5.28, 11.17], [2.86, 4.05, 11.75], [0.6, 2.22, 11.99], [5.07, 14.12, 12.72], [6.32, 0.0, 12.72], [4.37, 2.21, 13.49], [6.63, 4.08, 13.68], [1.87, 5.3, 14.25], [1.64, 2.32, 14.82], [5.62, 6.62, 15.02], [5.39, 0.66, 15.78], [4.14, 4.19, 15.78], [6.87, 3.09, 16.54], [7.88, 5.85, 16.74], [3.12, 1.77, 17.31], [0.39, 0.55, 17.88], [3.12, 5.74, 18.07], [5.07, 3.53, 18.84], [1.32, 3.53, 18.84], [6.87, 5.74, 19.6], [4.14, 0.55, 19.8], [6.87, 1.77, 20.37], [4.14, 5.85, 20.94], [3.12, 3.09, 21.13], [7.88, 4.19, 21.9], [1.64, 0.66, 21.9], [1.87, 6.62, 22.66], [5.39, 2.32, 22.86], [5.62, 5.3, 23.43], [2.89, 4.08, 24.0], [0.62, 2.21, 24.19], [2.57, 0.0, 24.95], [6.32, 0.0, 24.95], [4.34, 2.23, 25.66], [6.62, 4.11, 25.88], [1.84, 5.3, 26.5], [1.67, 2.33, 27.05], [5.55, 6.63, 27.25], [5.35, 0.74, 27.81], [4.14, 4.16, 28.05], [6.89, 3.05, 28.62], [7.59, 5.81, 29.19], [3.11, 1.67, 29.59], [0.57, 0.52, 29.76], [2.82, 5.79, 30.03], [5.67, 2.65, 31.1], [5.75, 10.36, 6.74], [4.6, 12.79, 7.59], [1.63, 7.71, 7.61], [4.23, 8.65, 8.3], [9.27, 12.68, 8.54], [7.89, 10.12, 8.73], [5.37, 11.3, 9.79], [6.59, 7.72, 9.73], [6.9, 13.7, 10.48], [2.78, 9.4, 10.63], [3.07, 12.34, 11.17], [7.85, 11.11, 11.75], [5.6, 9.28, 11.99], [7.56, 7.06, 12.72], [3.82, 7.06, 12.72], [1.87, 9.27, 13.49], [4.14, 11.15, 13.68], [6.87, 12.36, 14.25], [6.63, 9.38, 14.82], [3.12, 13.68, 15.02], [2.89, 7.72, 15.78], [9.13, 11.25, 15.78], [4.37, 10.15, 16.54], [5.39, 12.91, 16.74], [8.11, 8.83, 17.31], [5.39, 7.62, 17.88], [8.11, 12.8, 18.07], [2.57, 10.59, 18.84], [6.32, 10.59, 18.84], [4.37, 12.8, 19.6], [1.64, 7.62, 19.8], [4.37, 8.83, 20.37], [9.13, 12.91, 20.94], [8.11, 10.15, 21.13], [5.39, 11.25, 21.9], [6.63, 7.72, 21.9], [6.87, 13.68, 22.66], [2.89, 9.38, 22.86], [3.12, 12.36, 23.43], [7.88, 11.15, 24.0], [5.62, 9.27, 24.19], [7.56, 7.06, 24.95], [3.82, 7.06, 24.95], [1.87, 9.25, 25.68], [4.16, 11.1, 25.91], [6.84, 12.31, 26.5], [6.48, 9.37, 27.13], [3.21, 13.64, 27.13], [2.85, 7.79, 27.98], [9.21, 11.16, 27.84], [4.32, 10.16, 29.1], [5.49, 12.75, 29.21], [8.03, 8.72, 29.47], [5.21, 7.63, 30.53], [8.33, 12.96, 29.81], [1.93, 10.69, 31.09], [5.42, 10.69, 43.66], [1.12, 0.3, 43.55], [3.15, 11.57, 43.07], [5.45, 12.37, 43.06], [3.2, 9.73, 41.59], [5.47, 10.54, 41.36], [4.46, 13.39, 40.97], [3.23, 11.38, 40.75], [4.49, 11.56, 39.39], [3.26, 9.54, 39.19], [2.24, 12.4, 38.76], [4.51, 13.2, 38.56], [2.28, 10.55, 37.2], [4.54, 11.35, 37.01], [1.03, 0.07, 36.57], [2.31, 12.17, 36.37], [3.54, 12.35, 34.97], [2.34, 10.36, 34.78], [5.3, 10.38, 34.35], [3.54, 14.01, 34.16], [8.64, 11.58, 32.81], [3.51, 12.17, 32.55], [6.45, 12.24, 32.18], [5.47, 10.13, 32.01], [1.93, 7.86, 43.66], [7.61, 11.6, 43.55], [7.15, 8.75, 43.07], [1.95, 9.55, 43.06], [7.2, 6.91, 41.59], [1.98, 7.71, 41.36], [8.45, 10.57, 40.97], [7.22, 8.56, 40.75], [8.48, 8.73, 39.39], [7.25, 6.71, 39.19], [6.24, 9.57, 38.76], [8.51, 10.37, 38.56], [6.27, 7.72, 37.2], [8.54, 8.52, 37.01], [7.52, 11.38, 36.57], [6.3, 9.36, 36.35], [7.57, 9.55, 35.0], [6.39, 7.52, 34.78], [1.86, 7.55, 34.34], [7.53, 11.23, 34.19], [5.54, 8.52, 32.8], [7.76, 9.41, 32.65], [3.41, 9.04, 32.06], [1.87, 7.34, 32.04], [5.92, 5.04, 43.66], [4.11, 8.77, 43.55], [3.65, 5.92, 43.07], [5.95, 6.72, 43.06], [3.7, 4.08, 41.59], [5.97, 4.89, 41.36], [4.96, 7.74, 40.97], [3.73, 5.73, 40.75], [4.99, 5.91, 39.39], [3.76, 3.89, 39.19], [2.74, 6.75, 38.76], [5.01, 7.55, 38.56], [2.78, 4.9, 37.2], [5.04, 5.7, 37.01], [4.04, 8.56, 36.55], [2.81, 6.55, 36.37], [4.11, 6.7, 35.03], [2.85, 4.71, 34.81], [5.85, 4.74, 34.41], [4.15, 8.34, 34.18], [1.91, 5.67, 32.74], [4.28, 6.46, 32.68], [7.2, 6.48, 32.0], [5.85, 4.51, 32.08], [2.42, 2.21, 43.66], [8.11, 5.95, 43.55], [7.65, 3.1, 43.07], [2.45, 3.9, 43.06], [7.7, 1.26, 41.59], [2.48, 2.06, 41.36], [1.46, 4.92, 40.97], [7.72, 2.91, 40.75], [1.49, 3.08, 39.39], [0.26, 1.06, 39.19], [6.74, 3.92, 38.76], [1.51, 4.72, 38.56], [6.77, 2.07, 37.2], [1.55, 2.87, 37.01], [8.04, 5.73, 36.55], [6.8, 3.72, 36.37], [8.09, 3.88, 34.99], [6.84, 1.88, 34.85], [2.28, 1.91, 34.43], [8.1, 5.53, 34.13], [5.87, 2.91, 33.02], [0.66, 3.68, 32.59], [3.62, 3.71, 32.31], [2.31, 1.78, 32.17], [8.92, 13.51, 43.66], [4.61, 3.12, 43.55], [4.15, 0.27, 43.07], [6.44, 1.07, 43.06], [6.7, 12.56, 41.59], [8.97, 13.36, 41.36], [5.45, 2.09, 40.97], [4.23, 0.08, 40.75], [5.49, 0.26, 39.39], [6.75, 12.36, 39.19], [3.24, 1.1, 38.76], [5.51, 1.9, 38.56], [5.77, 13.37, 37.2], [5.54, 0.05, 37.01], [4.53, 2.91, 36.59], [3.29, 0.89, 36.38], [4.54, 1.05, 35.03], [5.79, 13.18, 34.79], [8.76, 13.24, 34.46], [4.56, 2.72, 34.25], [2.3, 0.09, 32.76], [4.6, 0.92, 32.68], [7.61, 0.91, 32.13], [8.62, 13.25, 32.28]], "relaxed_positions_A": [[0.76, 3.3, 6.74], [7.09, 5.73, 7.59], [4.13, 0.65, 7.61], [6.73, 1.59, 8.3], [4.27, 5.62, 8.54], [2.9, 3.06, 8.73], [7.87, 4.24, 9.79], [1.59, 0.66, 9.73], [1.91, 6.64, 10.48], [5.28, 2.33, 10.63], [5.57, 5.28, 11.17], [2.86, 4.05, 11.75], [0.6, 2.22, 11.99], [5.07, 14.12, 12.72], [6.32, 0.0, 12.72], [4.37, 2.21, 13.49], [6.63, 4.08, 13.68], [1.87, 5.3, 14.25], [1.64, 2.32, 14.82], [5.62, 6.62, 15.02], [5.39, 0.66, 15.78], [4.14, 4.19, 15.78], [6.87, 3.09, 16.54], [7.88, 5.85, 16.74], [3.12, 1.77, 17.31], [0.39, 0.55, 17.88], [3.12, 5.74, 18.07], [5.07, 3.53, 18.84], [1.32, 3.53, 18.84], [6.87, 5.74, 19.6], [4.14, 0.55, 19.8], [6.87, 1.77, 20.37], [4.14, 5.85, 20.94], [3.12, 3.09, 21.13], [7.88, 4.19, 21.9], [1.64, 0.66, 21.9], [1.87, 6.62, 22.66], [5.39, 2.32, 22.86], [5.62, 5.3, 23.43], [2.89, 4.08, 24.0], [0.62, 2.21, 24.19], [2.57, 0.0, 24.95], [6.32, 0.0, 24.95], [4.35, 2.22, 25.69], [6.63, 4.11, 25.9], [1.86, 5.29, 26.46], [1.68, 2.34, 27.04], [5.55, 6.6, 27.27], [5.35, 0.71, 27.85], [4.12, 4.15, 28.09], [6.87, 3.08, 28.65], [7.67, 5.85, 29.18], [3.13, 1.66, 29.68], [0.53, 0.63, 29.81], [2.87, 5.83, 30.11], [5.65, 2.62, 31.17], [5.75, 10.36, 6.74], [4.6, 12.79, 7.59], [1.63, 7.71, 7.61], [4.23, 8.65, 8.3], [9.27, 12.68, 8.54], [7.89, 10.12, 8.73], [5.37, 11.3, 9.79], [6.59, 7.72, 9.73], [6.9, 13.7, 10.48], [2.78, 9.4, 10.63], [3.07, 12.34, 11.17], [7.85, 11.11, 11.75], [5.6, 9.28, 11.99], [7.56, 7.06, 12.72], [3.82, 7.06, 12.72], [1.87, 9.27, 13.49], [4.14, 11.15, 13.68], [6.87, 12.36, 14.25], [6.63, 9.38, 14.82], [3.12, 13.68, 15.02], [2.89, 7.72, 15.78], [9.13, 11.25, 15.78], [4.37, 10.15, 16.54], [5.39, 12.91, 16.74], [8.11, 8.83, 17.31], [5.39, 7.62, 17.88], [8.11, 12.8, 18.07], [2.57, 10.59, 18.84], [6.32, 10.59, 18.84], [4.37, 12.8, 19.6], [1.64, 7.62, 19.8], [4.37, 8.83, 20.37], [9.13, 12.91, 20.94], [8.11, 10.15, 21.13], [5.39, 11.25, 21.9], [6.63, 7.72, 21.9], [6.87, 13.68, 22.66], [2.89, 9.38, 22.86], [3.12, 12.36, 23.43], [7.88, 11.15, 24.0], [5.62, 9.27, 24.19], [7.56, 7.06, 24.95], [3.82, 7.06, 24.95], [1.88, 9.26, 25.7], [4.17, 11.13, 25.93], [6.86, 12.31, 26.51], [6.55, 9.34, 27.14], [3.21, 13.67, 27.18], [2.84, 7.74, 27.95], [9.21, 11.16, 27.92], [4.34, 10.12, 28.95], [5.51, 12.69, 29.24], [8.09, 8.77, 29.54], [5.22, 7.61, 30.47], [8.34, 12.99, 29.92], [2.01, 10.69, 31.16], [5.47, 10.74, 43.78], [1.16, 0.35, 43.66], [3.2, 11.63, 43.19], [5.49, 12.43, 43.18], [3.25, 9.78, 41.7], [5.52, 10.59, 41.48], [4.5, 13.45, 41.08], [3.27, 11.44, 40.87], [4.53, 11.61, 39.5], [3.3, 9.59, 39.3], [2.29, 12.45, 38.87], [4.56, 13.25, 38.67], [2.32, 10.6, 37.32], [4.59, 11.4, 37.12], [1.08, 0.11, 36.69], [2.35, 12.22, 36.48], [3.58, 12.4, 35.1], [2.39, 10.39, 34.89], [5.35, 10.41, 34.48], [3.59, 14.03, 34.29], [8.65, 11.61, 32.93], [3.49, 12.2, 32.69], [6.46, 12.28, 32.29], [5.58, 10.11, 32.14], [1.97, 7.92, 43.78], [7.66, 11.65, 43.66], [7.19, 8.8, 43.19], [2.0, 9.6, 43.18], [7.24, 6.96, 41.7], [2.02, 7.77, 41.48], [8.5, 10.62, 41.08], [7.27, 8.61, 40.87], [8.53, 8.79, 39.5], [7.3, 6.77, 39.3], [6.28, 9.62, 38.87], [8.55, 10.43, 38.67], [6.32, 7.78, 37.32], [8.58, 8.58, 37.12], [7.56, 11.42, 36.69], [6.35, 9.4, 36.47], [7.61, 9.6, 35.12], [6.43, 7.56, 34.91], [1.92, 7.58, 34.43], [7.57, 11.26, 34.32], [5.6, 8.54, 32.95], [7.78, 9.45, 32.78], [3.49, 9.06, 32.11], [1.88, 7.4, 32.1], [5.97, 5.09, 43.78], [4.16, 8.83, 43.66], [3.7, 5.98, 43.19], [5.99, 6.78, 43.18], [3.75, 4.14, 41.7], [6.02, 4.94, 41.48], [5.0, 7.8, 41.08], [3.77, 5.79, 40.87], [5.03, 5.96, 39.5], [3.8, 3.94, 39.3], [2.79, 6.8, 38.87], [5.06, 7.6, 38.67], [2.82, 4.95, 37.32], [5.09, 5.75, 37.12], [4.09, 8.6, 36.67], [2.86, 6.59, 36.47], [4.14, 6.74, 35.13], [2.89, 4.74, 34.92], [5.9, 4.77, 34.5], [4.19, 8.36, 34.28], [1.94, 5.72, 32.81], [4.35, 6.49, 32.78], [7.2, 6.53, 32.1], [5.87, 4.52, 32.18], [2.47, 2.27, 43.78], [8.16, 6.0, 43.66], [7.69, 3.15, 43.19], [2.5, 3.95, 43.18], [7.74, 1.31, 41.7], [2.52, 2.12, 41.48], [1.51, 4.97, 41.08], [7.77, 2.96, 40.87], [1.54, 3.14, 39.5], [0.31, 1.12, 39.3], [6.78, 3.98, 38.87], [1.56, 4.78, 38.67], [6.82, 2.13, 37.32], [1.59, 2.93, 37.12], [8.09, 5.78, 36.66], [6.85, 3.76, 36.47], [8.13, 3.92, 35.09], [6.88, 1.91, 34.95], [2.33, 1.93, 34.53], [8.14, 5.56, 34.23], [5.89, 2.93, 33.1], [0.69, 3.7, 32.69], [3.64, 3.73, 32.4], [2.35, 1.78, 32.27], [8.96, 13.57, 43.78], [4.66, 3.18, 43.66], [4.2, 0.33, 43.19], [6.49, 1.13, 43.18], [6.74, 12.61, 41.7], [9.01, 13.42, 41.48], [5.5, 2.15, 41.08], [4.27, 0.14, 40.87], [5.53, 0.31, 39.5], [6.8, 12.42, 39.3], [3.29, 1.15, 38.87], [5.56, 1.95, 38.67], [5.82, 13.43, 37.32], [5.59, 0.1, 37.12], [4.58, 2.95, 36.69], [3.34, 0.93, 36.49], [4.58, 1.1, 35.14], [5.82, 13.22, 34.91], [8.83, 13.27, 34.57], [4.6, 2.76, 34.36], [2.35, 0.09, 32.87], [4.64, 0.92, 32.79], [7.67, 0.92, 32.26], [8.68, 13.26, 32.38]], "largest_force_eV_per_A": 0.094}, "notes_on_the_results": {"warnings": ["Th₃P₄'s bare levels, and so the dipole, are those of its partly filled plane, and may be far from a real surface's. So may the line-up, where the crystals hardly bond.", "The Fermi level has reached r²SCAN's own conduction band, whose carriers hold it back, so the barriers are less sure. The edges are read just behind the relaxed atoms.", "A negative barrier's size isn't reliable, since the edges were corrected after the charge had settled, and the k-mesh misses the band's extremum. It means that there is little or no barrier, and that the other is about the gap."]}, "run_times": ["structure search with the learned potential PET-MAD and D3 (232 atoms): 394 s on 16 vCPUs (AMD EPYC).", "r²SCAN+rVV10 potentials and edges of a bulk crystal in our DFT code (14 atoms): 12 s on 16 vCPUs (AMD EPYC).", "HSE06 band edges of a bulk crystal in our DFT code (14 atoms): 38 s on 16 vCPUs (AMD EPYC).", "r²SCAN+rVV10 relaxation of a slab in our DFT code, 3 runs (112 to 232 atoms): 68 to 1,713 s each on 16 vCPUs (AMD EPYC, Intel Xeon).", "r²SCAN+rVV10 single point of a slab in our DFT code, 3 runs (112 to 232 atoms): 57 to 574 s each on 16 vCPUs (AMD EPYC)."]}